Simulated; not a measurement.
{"series": "Whole layers on Cu(100)", "what_changes": "the metal", "about": "These values are gathered from the members' own records, and the series may have further members that aren't given here. A pair of members is compared in the methods that have both. The methods disagree on it if two put it in opposite orders, each by more than any stated margin, and it's otherwise too close to tell if one is within that margin. Signs are counted likewise. A percentage is null where the mean size is within the margin. Agreement between methods doesn't show that they're right.", "quantities": [{"quantity": "layer 1's energy per atom over the bulk metal, in eV", "methods_and_checks": ["Slab DFT in our DFT code, on pseudomorphic layers in the face's smallest cell, whose stacking r²SCAN+rVV10 chose and each method relaxed (VASP's values are single points). A negative first layer wets. This method missed our own mark against measurements. In r²SCAN+rVV10 the first layer's sign gave the observed growth in 29 of 35 pairs, and wrongly said 'wets' in 1 and 'does not wet' in 5, while guessing that metals alone are wetted gets 29. Most of the latter misses are cobalt's. Real growth needn't be in equilibrium, and no nitride or carbide was among those pairs. On twelve of their own faces, metals' layers, which should be zero, were within 0.04 eV of it (about 1% of their cohesive energies). The smallest cell can hold a layer that isn't stable. "], "members": [{"member": "Co", "r²SCAN+rVV10": 0.5, "PBEsol": 0.73, "rev-vdW-DF2": 0.73, "RPBE": 0.68}, {"member": "Fe", "r²SCAN+rVV10": 0.52, "PBEsol": 0.69, "rev-vdW-DF2": 0.68, "RPBE": 0.61}, {"member": "Ir", "r²SCAN+rVV10": 0.81, "PBEsol": 0.81, "rev-vdW-DF2": 0.8, "RPBE": 0.76}, {"member": "Ni", "note": "Its own record lists doubts.", "r²SCAN+rVV10": 0.4, "PBEsol": 0.44, "rev-vdW-DF2": 0.43, "RPBE": 0.42}, {"member": "Os", "r²SCAN+rVV10": 1.43, "PBEsol": 1.42, "rev-vdW-DF2": 1.41, "RPBE": 1.42}, {"member": "Pd", "note": "Its own record lists doubts.", "r²SCAN+rVV10": -0.04, "PBEsol": -0.03, "rev-vdW-DF2": -0.02, "RPBE": -0.09}, {"member": "Re", "note": "Its own record lists doubts.", "r²SCAN+rVV10": 1.21, "PBEsol": 1.21, "rev-vdW-DF2": 1.23, "RPBE": 1.27}, {"member": "Rh", "note": "Its own record lists doubts.", "r²SCAN+rVV10": 0.45, "PBEsol": 0.54, "rev-vdW-DF2": 0.54, "RPBE": 0.46}, {"member": "Ru", "r²SCAN+rVV10": 0.99, "PBEsol": 1.02, "rev-vdW-DF2": 1.03, "RPBE": 1.01}, {"member": "V", "note": "Its own record lists doubts.", "r²SCAN+rVV10": 0.72, "PBEsol": 0.73, "rev-vdW-DF2": 0.78, "RPBE": 0.82}, {"member": "Zn", "r²SCAN+rVV10": -0.37, "PBEsol": -0.36, "rev-vdW-DF2": -0.33, "RPBE": -0.28}], "agreement": {"margin": 0.04, "PBEsol against r²SCAN+rVV10": {"on_each_member's_sign": {"agree": 10, "disagree": 0, "too_close_to_tell": 1}, "on_each_pair's_order": {"agree": 52, "disagree": 0, "too_close_to_tell": 3}, "mean_difference": 0.0527, "mean_absolute_difference_as_percent_of_the_mean_size": 8.1, "mean_absolute_difference_in_changes_between_members_as_percent_of_their_mean_size": 13.3}, "rev-vdW-DF2 against r²SCAN+rVV10": {"on_each_member's_sign": {"agree": 10, "disagree": 0, "too_close_to_tell": 1}, "on_each_pair's_order": {"agree": 53, "disagree": 0, "too_close_to_tell": 2}, "mean_difference": 0.06, "mean_absolute_difference_as_percent_of_the_mean_size": 9.7, "mean_absolute_difference_in_changes_between_members_as_percent_of_their_mean_size": 13.3}, "RPBE against r²SCAN+rVV10": {"on_each_member's_sign": {"agree": 10, "disagree": 0, "too_close_to_tell": 1}, "on_each_pair's_order": {"agree": 52, "disagree": 1, "too_close_to_tell": 2}, "mean_difference": 0.0418, "mean_absolute_difference_as_percent_of_the_mean_size": 9.1, "mean_absolute_difference_in_changes_between_members_as_percent_of_their_mean_size": 13.5}}}, {"quantity": "layer 2's energy per atom over the bulk metal, in eV", "methods_and_checks": ["Slab DFT in our DFT code, on pseudomorphic layers in the face's smallest cell, whose stacking r²SCAN+rVV10 chose and each method relaxed (VASP's values are single points). A negative first layer wets. This method missed our own mark against measurements. In r²SCAN+rVV10 the first layer's sign gave the observed growth in 29 of 35 pairs, and wrongly said 'wets' in 1 and 'does not wet' in 5, while guessing that metals alone are wetted gets 29. Most of the latter misses are cobalt's. Real growth needn't be in equilibrium, and no nitride or carbide was among those pairs. On twelve of their own faces, metals' layers, which should be zero, were within 0.04 eV of it (about 1% of their cohesive energies). The smallest cell can hold a layer that isn't stable. "], "members": [{"member": "Co", "r²SCAN+rVV10": -0.1, "PBEsol": -0.09, "rev-vdW-DF2": -0.09, "RPBE": -0.12}, {"member": "Fe", "r²SCAN+rVV10": -0.04, "PBEsol": 0.05, "rev-vdW-DF2": 0.03, "RPBE": 0.0}, {"member": "Ir", "r²SCAN+rVV10": 0.48, "PBEsol": 0.41, "rev-vdW-DF2": 0.36, "RPBE": 0.22}, {"member": "Ni", "note": "Its own record lists doubts.", "r²SCAN+rVV10": -0.02, "PBEsol": -0.08, "rev-vdW-DF2": -0.07, "RPBE": -0.08}, {"member": "Os", "r²SCAN+rVV10": 0.83, "PBEsol": 0.74, "rev-vdW-DF2": 0.65, "RPBE": 0.44}, {"member": "Pd", "note": "Its own record lists doubts.", "r²SCAN+rVV10": 0.21, "PBEsol": 0.19, "rev-vdW-DF2": 0.16, "RPBE": 0.14}, {"member": "Re", "note": "Its own record lists doubts.", "r²SCAN+rVV10": 0.88, "PBEsol": 0.85, "rev-vdW-DF2": 0.78, "RPBE": 0.66}, {"member": "Rh", "note": "Its own record lists doubts.", "r²SCAN+rVV10": 0.31, "PBEsol": 0.21, "rev-vdW-DF2": 0.18, "RPBE": 0.14}, {"member": "Ru", "r²SCAN+rVV10": 0.48, "PBEsol": 0.42, "rev-vdW-DF2": 0.36, "RPBE": 0.24}, {"member": "V", "note": "Its own record lists doubts.", "r²SCAN+rVV10": -0.25, "PBEsol": -0.23, "rev-vdW-DF2": -0.23, "RPBE": -0.23}, {"member": "Zn", "r²SCAN+rVV10": 0.04, "PBEsol": 0.04, "rev-vdW-DF2": 0.04, "RPBE": 0.04}], "agreement": {"margin": 0.04, "PBEsol against r²SCAN+rVV10": {"on_each_member's_sign": {"agree": 8, "disagree": 0, "too_close_to_tell": 3}, "on_each_pair's_order": {"agree": 50, "disagree": 0, "too_close_to_tell": 5}, "mean_difference": -0.0282, "mean_absolute_difference_as_percent_of_the_mean_size": 15.1, "mean_absolute_difference_in_changes_between_members_as_percent_of_their_mean_size": 14.7}, "rev-vdW-DF2 against r²SCAN+rVV10": {"on_each_member's_sign": {"agree": 8, "disagree": 0, "too_close_to_tell": 3}, "on_each_pair's_order": {"agree": 50, "disagree": 0, "too_close_to_tell": 5}, "mean_difference": -0.0591, "mean_absolute_difference_as_percent_of_the_mean_size": 23.4, "mean_absolute_difference_in_changes_between_members_as_percent_of_their_mean_size": 20.7}, "RPBE against r²SCAN+rVV10": {"on_each_member's_sign": {"agree": 8, "disagree": 0, "too_close_to_tell": 3}, "on_each_pair's_order": {"agree": 50, "disagree": 0, "too_close_to_tell": 5}, "mean_difference": -0.125, "mean_absolute_difference_as_percent_of_the_mean_size": 40.9, "mean_absolute_difference_in_changes_between_members_as_percent_of_their_mean_size": 36.9}}}, {"quantity": "the first layer buried under the substrate's top one, over lying on it, in eV per atom", "methods_and_checks": ["Slab DFT in our DFT code, on pseudomorphic layers in the face's smallest cell, whose stacking r²SCAN+rVV10 chose and each method relaxed (VASP's values are single points). A negative first layer wets. This method missed our own mark against measurements. In r²SCAN+rVV10 the first layer's sign gave the observed growth in 29 of 35 pairs, and wrongly said 'wets' in 1 and 'does not wet' in 5, while guessing that metals alone are wetted gets 29. Most of the latter misses are cobalt's. Real growth needn't be in equilibrium, and no nitride or carbide was among those pairs. On twelve of their own faces, metals' layers, which should be zero, were within 0.04 eV of it (about 1% of their cohesive energies). The smallest cell can hold a layer that isn't stable. "], "members": [{"member": "Co", "r²SCAN+rVV10": -0.15, "PBEsol": -0.32, "rev-vdW-DF2": -0.31, "RPBE": -0.3}, {"member": "Fe", "r²SCAN+rVV10": -0.2, "PBEsol": -0.32, "rev-vdW-DF2": -0.32, "RPBE": -0.3}, {"member": "Ir", "r²SCAN+rVV10": -0.17, "PBEsol": -0.19, "rev-vdW-DF2": -0.21, "RPBE": -0.23}, {"member": "Ni", "note": "Its own record lists doubts.", "r²SCAN+rVV10": -0.27, "PBEsol": -0.38, "rev-vdW-DF2": -0.37, "RPBE": -0.34}, {"member": "Os", "r²SCAN+rVV10": -0.28, "PBEsol": -0.3, "rev-vdW-DF2": -0.31, "RPBE": -0.36}, {"member": "Pd", "note": "Its own record lists doubts.", "r²SCAN+rVV10": 0.05, "PBEsol": 0.02, "rev-vdW-DF2": -0.02, "RPBE": 0.02}, {"member": "Re", "note": "Its own record lists doubts.", "r²SCAN+rVV10": -0.34, "PBEsol": -0.36, "rev-vdW-DF2": -0.38, "RPBE": -0.45}, {"member": "Rh", "note": "Its own record lists doubts.", "r²SCAN+rVV10": -0.12, "PBEsol": -0.18, "rev-vdW-DF2": -0.21, "RPBE": -0.19}, {"member": "Ru", "r²SCAN+rVV10": -0.2, "PBEsol": -0.24, "rev-vdW-DF2": -0.26, "RPBE": -0.28}, {"member": "V", "note": "Its own record lists doubts.", "r²SCAN+rVV10": -0.4, "PBEsol": -0.44, "rev-vdW-DF2": -0.48, "RPBE": -0.51}, {"member": "Zn", "r²SCAN+rVV10": 0.22, "PBEsol": 0.21, "rev-vdW-DF2": 0.21, "RPBE": 0.17}], "agreement": {"margin": 0.04, "PBEsol against r²SCAN+rVV10": {"on_each_member's_sign": {"agree": 10, "disagree": 0, "too_close_to_tell": 1}, "on_each_pair's_order": {"agree": 41, "disagree": 1, "too_close_to_tell": 13}, "mean_difference": -0.0582, "mean_absolute_difference_as_percent_of_the_mean_size": 26.7, "mean_absolute_difference_in_changes_between_members_as_percent_of_their_mean_size": 28.8}, "rev-vdW-DF2 against r²SCAN+rVV10": {"on_each_member's_sign": {"agree": 10, "disagree": 0, "too_close_to_tell": 1}, "on_each_pair's_order": {"agree": 43, "disagree": 1, "too_close_to_tell": 11}, "mean_difference": -0.0727, "mean_absolute_difference_as_percent_of_the_mean_size": 33.3, "mean_absolute_difference_in_changes_between_members_as_percent_of_their_mean_size": 26.1}, "RPBE against r²SCAN+rVV10": {"on_each_member's_sign": {"agree": 10, "disagree": 0, "too_close_to_tell": 1}, "on_each_pair's_order": {"agree": 44, "disagree": 0, "too_close_to_tell": 11}, "mean_difference": -0.0827, "mean_absolute_difference_as_percent_of_the_mean_size": 37.9, "mean_absolute_difference_in_changes_between_members_as_percent_of_their_mean_size": 19.6}}}]}